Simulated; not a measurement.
{"material": "Pnma SrCaSi(001) on Pnma YCuS₂(101)", "family": "junctions of semiconductors and insulators", "design": {"substrate": "YCuS2", "film": "SrCaSi", "fit": 1}, "method": "One abrupt interface between two stoichiometric slabs in vacuum, at 0 K, with the film strained to the substrate. Each crystal was relaxed beforehand in r²SCAN+rVV10 in VASP. The learned potential PET-MAD ranked its faces and endings, and with D3 chose the arrangement, and but for a ferromagnet set the film's thinning and inner displacements and each slab's far face, which DFT holds as they are. r²SCAN+rVV10 in our DFT code (PAW, 480 eV, dipole correction) relaxed up to 6 Å on each side of the interface, and the same atoms of each slab alone, for up to three pairs of endings. The values are those of the pair with the highest work of separation less what its two cuts cost in the potential. Band edges are those of the unstrained bulk crystals in HSE06, plus any spin–orbit shift from r²SCAN in VASP, lined up by the atoms' potentials in each slab's middle, and followed to the interface along any field there.", "check_against_measurements": {"summary": "The valence offsets were compared with published measurements on 103 pairs, whatever face was measured, and the conduction offsets on 40, many of them derived from measured gaps. They were 0.91 and 0.93 eV off (root mean square). Half of the valence offsets were within 0.38 eV, but 19 missed by over 1 eV, and the worst by 3.9 eV. Sorted afterwards, those with a face that is said to be made neutral by a partly filled plane, or with a warning of a field, did no better than predicting no change, and those with a gap of over 6 eV were about 1.2 eV off. The work and the dipole are unchecked. About a fifth of the library was added after this comparison: most of its magnets, ordered alloys and semimetals, every crystal of over 24 atoms, and those with Pr, Nd or a noble gas.", "properties": {"valence offset": {"bar": "missed, with a mean error in a change of 0.92 eV, against a bar of 0.35 and 1.76 for predicting no change", "least_change_taken_as_resolved": "0.95 eV"}, "conduction offset": {"bar": "missed, with a mean error in a change of 0.70 eV, against a bar of 0.35 and 1.42 for predicting no change", "least_change_taken_as_resolved": "0.95 eV"}}}, "warnings": ["Nothing tests whether the two crystals would react, or whether this interface could be grown. Other faces, endings or oxygen contents can give very different values."], "caution": "Some of these results are doubtful; see the notes after them.", "substrate": {"formula": "YCuS2", "space_group": "Pnma", "lattice_lengths_A": [13.398, 3.93, 6.229], "face": "(101)", "cells_in_the_ending": 1, "outer_planes_before_relaxing": "CuS, CuS at 0.8 Å, S at 1.3 Å, Y₂ at 1.7 Å", "hse06_gap_eV": 2.65, "spin_orbit_coupling_included": true, "bare_ionisation_energy_eV": 6.13, "bare_electron_affinity_eV": 3.48}, "film": {"formula": "SrCaSi", "space_group": "Pnma", "lattice_lengths_A": [8.066, 4.911, 9.105], "face": "(001)", "cells_in_the_ending": 1, "outer_planes_before_relaxing": "Sr, CaSi at 0.8 Å, CaSi at 2.5 Å", "hse06_gap_eV": 0.84, "spin_orbit_coupling_included": true, "bare_ionisation_energy_eV": 2.66, "bare_electron_affinity_eV": 1.81}, "fit": "3 cells of SrCaSi(001) on 2 of YCuS₂(101), with [100] along [010], in 116.1 Å² and 218 atoms; the film is strained by +0.3% and −2.5% in the plane and +0.9% along its normal", "values": {"valence_offset_eV": 2.02, "conduction_offset_eV": 0.21, "work_of_separation_J_per_m2": 1.17, "shortest_distance_across_A": 2.27, "interface_dipole_eV": -1.46, "alignment": "staggered (type II), with the lower conduction edge in YCuS₂ and the higher valence edge in SrCaSi"}, "standard_errors": {}, "definitions": {"valence_offset_eV": "The film's valence edge less the substrate's.", "conduction_offset_eV": "The film's conduction edge less the substrate's.", "work_of_separation_J_per_m2": "The energy to part the interface into two relaxed slabs, with the film still strained.", "shortest_distance_across_A": "The shortest distance between an atom of the substrate and one of the film.", "interface_dipole_eV": "How far joining raises the film's levels against the substrate's, from where a common vacuum level puts them."}, "search": ["the learned potential PET-MAD, with D3's dispersion, relaxed 32 placings, and has a work of separation of 1.33 J/m² for this one", "YCuS₂ ends, before relaxing and in one cell of its face, in CuS, CuS at 0.8 Å, S at 1.3 Å, Y₂ at 1.7 Å", "SrCaSi ends, before relaxing and in one cell of its face, in Sr, CaSi at 0.8 Å, CaSi at 2.5 Å"], "other_endings": [], "bonding": "shortest distance across 2.27 Å (Si–Cu, the film's atom first); contacts within 1.17 times their covalent radii and 0.7 Å of both atoms' shortest: Si–Cu 3.4 per nm² at 2.27–2.66 Å, Sr–S 5.2 per nm² at 2.78–3.43 Å, Ca–Cu 1.7 per nm² at 2.79–3.08 Å, Sr–Cu 0.9 per nm² at 2.91 Å, Ca–S 1.7 per nm² at 2.97–3.10 Å", "structure": {"cell_A": [[7.86, 0.0, 0.0], [0.0, 14.775, 0.0], [0.0, 0.0, 60.48]], "symbols": "S Cu Cu S S Y Y S S Y Y S S Cu Cu S S Cu Cu S S Y Y S S Y Y S S Cu Cu S S Cu Cu S S Y Y S S Y Y S S Cu Cu S S Cu Cu S S Y Y S S Y Y S S Cu Cu S S Cu Cu S S Y Y S S Y Y S S Cu Cu S S Cu Cu S S Y Y S S Y Y S S Cu Cu S S Cu Cu S S Y Y S S Y Y S S Cu Cu S S Cu Cu S S Y Y S S Y Y S S Cu Cu S Sr Si Ca Ca Si Sr Sr Si Ca Ca Si Sr Sr Si Ca Ca Si Sr Sr Si Ca Ca Si Sr Sr Si Ca Ca Si Sr Sr Si Ca Ca Si Sr Sr Si Ca Ca Si Sr Sr Si Ca Ca Si Sr Sr Si Ca Ca Si Sr Sr Si Ca Ca Si Sr Sr Si Ca Ca Si Sr Sr Si Ca Ca Si Sr Sr Si Ca Ca Si Sr Sr Si Ca Ca Si Sr Sr Si Ca Ca Si Sr", "substrate_atoms": 128, "positions_from_the_learned_potential_A": [[2.94, 13.54, 7.73], [2.94, 0.88, 8.37], [0.98, 9.18, 8.77], [2.95, 8.02, 8.67], [0.98, 1.75, 9.18], [0.98, 6.37, 9.78], [0.98, 13.67, 9.42], [0.98, 10.99, 10.06], [2.95, 4.8, 10.53], [2.94, 2.07, 11.12], [2.95, 9.6, 11.14], [2.94, 14.13, 11.52], [0.98, 7.76, 12.02], [2.95, 6.31, 12.25], [0.98, 0.03, 12.69], [0.98, 2.33, 12.9], [2.95, 10.79, 13.5], [2.95, 13.07, 13.62], [0.98, 6.8, 14.14], [2.95, 5.44, 14.39], [0.98, 13.76, 14.82], [0.98, 3.64, 15.23], [0.98, 11.0, 15.28], [0.98, 8.36, 15.81], [2.95, 2.14, 16.21], [2.95, 14.28, 16.74], [2.95, 6.87, 16.79], [2.95, 11.52, 17.19], [0.98, 5.07, 17.62], [2.95, 3.7, 17.88], [0.98, 12.21, 18.4], [0.98, 14.49, 18.51], [2.95, 8.16, 19.15], [2.95, 10.44, 19.27], [0.98, 4.18, 19.79], [2.95, 2.81, 20.04], [0.98, 11.13, 20.47], [0.98, 1.01, 20.87], [0.98, 8.38, 20.93], [0.98, 5.73, 21.46], [2.95, 14.29, 21.86], [2.95, 11.65, 22.39], [2.95, 4.24, 22.44], [2.95, 8.9, 22.84], [0.98, 2.44, 23.27], [2.95, 1.08, 23.52], [0.98, 9.58, 24.05], [0.98, 11.86, 24.16], [3.06, 5.42, 24.85], [3.04, 7.71, 24.82], [0.89, 1.59, 25.47], [2.87, 0.14, 25.64], [1.1, 8.39, 26.01], [0.91, 13.13, 26.54], [1.07, 5.63, 26.56], [0.86, 3.05, 27.31], [2.87, 11.77, 27.72], [3.07, 9.13, 27.75], [2.86, 1.41, 27.9], [2.97, 6.3, 28.53], [0.98, 14.74, 29.19], [5.95, 11.41, 29.86], [1.04, 7.17, 29.26], [1.12, 9.35, 29.71], [6.87, 13.54, 7.73], [6.87, 0.88, 8.37], [4.91, 9.18, 8.77], [6.88, 8.02, 8.67], [4.91, 1.75, 9.18], [4.91, 6.37, 9.78], [4.91, 13.67, 9.42], [4.91, 10.99, 10.06], [6.88, 4.8, 10.53], [6.87, 2.07, 11.12], [6.88, 9.6, 11.14], [6.87, 14.13, 11.52], [4.91, 7.76, 12.02], [6.88, 6.31, 12.25], [4.91, 0.03, 12.69], [4.91, 2.33, 12.9], [6.88, 10.79, 13.5], [6.88, 13.07, 13.62], [4.91, 6.8, 14.14], [6.88, 5.44, 14.39], [4.91, 13.76, 14.82], [4.91, 3.64, 15.23], [4.91, 11.0, 15.28], [4.91, 8.36, 15.81], [6.88, 2.14, 16.21], [6.88, 14.28, 16.74], [6.88, 6.87, 16.79], [6.88, 11.52, 17.19], [4.91, 5.07, 17.62], [6.88, 3.7, 17.88], [4.91, 12.21, 18.4], [4.91, 14.49, 18.51], [6.88, 8.16, 19.15], [6.88, 10.44, 19.27], [4.91, 4.18, 19.79], [6.88, 2.81, 20.04], [4.91, 11.13, 20.47], [4.91, 1.01, 20.87], [4.91, 8.38, 20.93], [4.91, 5.73, 21.46], [6.88, 14.29, 21.86], [6.88, 11.65, 22.39], [6.88, 4.24, 22.44], [6.88, 8.9, 22.84], [4.91, 2.44, 23.27], [6.88, 1.08, 23.52], [4.91, 9.58, 24.05], [4.91, 11.86, 24.16], [6.92, 5.44, 24.85], [6.97, 7.72, 24.81], [4.97, 1.69, 25.49], [6.82, 0.22, 25.79], [5.02, 8.45, 26.02], [4.86, 13.1, 26.49], [5.0, 5.79, 26.61], [4.85, 3.14, 27.4], [6.85, 11.76, 27.73], [7.03, 9.09, 27.77], [6.75, 1.42, 28.33], [7.01, 6.28, 28.48], [4.77, 14.51, 28.75], [5.89, 13.82, 30.81], [5.99, 7.27, 30.33], [5.1, 9.23, 29.45], [3.12, 11.25, 52.75], [1.4, 8.79, 51.93], [6.32, 8.79, 51.89], [0.57, 11.25, 50.45], [5.41, 11.25, 50.27], [3.29, 8.79, 49.48], [7.19, 8.79, 48.22], [1.52, 11.26, 47.52], [4.55, 11.25, 47.24], [2.2, 8.8, 45.87], [5.23, 8.79, 45.59], [7.46, 11.26, 44.9], [3.53, 11.26, 43.62], [1.3, 8.79, 42.93], [6.13, 8.8, 42.64], [0.62, 11.25, 41.28], [5.45, 11.26, 40.99], [3.23, 8.78, 40.3], [7.15, 8.79, 39.02], [1.52, 11.26, 38.33], [4.55, 11.25, 38.05], [2.2, 8.8, 36.69], [5.23, 8.79, 36.4], [7.45, 11.26, 35.66], [3.45, 11.37, 34.45], [1.25, 8.79, 33.86], [6.18, 8.85, 33.47], [0.39, 11.14, 31.94], [5.33, 11.54, 32.06], [3.31, 8.66, 31.52], [3.12, 1.4, 52.75], [1.4, 13.72, 51.93], [6.32, 13.71, 51.89], [0.57, 1.4, 50.45], [5.41, 1.4, 50.27], [3.29, 13.71, 49.48], [7.19, 13.72, 48.22], [1.52, 1.41, 47.52], [4.55, 1.4, 47.24], [2.2, 13.72, 45.87], [5.23, 13.71, 45.59], [7.46, 1.41, 44.9], [3.53, 1.41, 43.62], [1.3, 13.71, 42.93], [6.13, 13.72, 42.64], [0.62, 1.4, 41.28], [5.45, 1.41, 40.99], [3.23, 13.71, 40.3], [7.15, 13.71, 39.02], [1.52, 1.41, 38.33], [4.55, 1.4, 38.05], [2.2, 13.72, 36.69], [5.23, 13.71, 36.4], [7.5, 1.44, 35.7], [3.45, 1.4, 34.21], [1.34, 13.69, 33.68], [6.19, 13.88, 33.56], [0.61, 1.3, 31.84], [5.52, 1.34, 31.61], [3.04, 13.26, 30.68], [3.12, 6.33, 52.75], [1.4, 3.87, 51.93], [6.32, 3.86, 51.89], [0.57, 6.33, 50.45], [5.41, 6.33, 50.27], [3.29, 3.86, 49.48], [7.19, 3.87, 48.22], [1.52, 6.34, 47.52], [4.55, 6.33, 47.24], [2.2, 3.87, 45.87], [5.23, 3.86, 45.59], [7.46, 6.34, 44.9], [3.53, 6.34, 43.62], [1.3, 3.86, 42.93], [6.13, 3.87, 42.64], [0.62, 6.33, 41.28], [5.45, 6.33, 40.99], [3.23, 3.86, 40.3], [7.15, 3.86, 39.02], [1.52, 6.34, 38.33], [4.55, 6.33, 38.05], [2.2, 3.87, 36.69], [5.23, 3.86, 36.4], [7.4, 6.33, 35.63], [3.44, 6.2, 34.53], [1.29, 3.79, 33.76], [6.17, 3.71, 33.43], [0.5, 6.17, 32.04], [5.43, 6.31, 32.3], [4.31, 4.28, 30.31]], "relaxed_positions_A": [[2.94, 13.54, 7.73], [2.94, 0.88, 8.37], [0.98, 9.18, 8.77], [2.95, 8.02, 8.67], [0.98, 1.75, 9.18], [0.98, 6.37, 9.78], [0.98, 13.67, 9.42], [0.98, 10.99, 10.06], [2.95, 4.8, 10.53], [2.94, 2.07, 11.12], [2.95, 9.6, 11.14], [2.94, 14.13, 11.52], [0.98, 7.76, 12.02], [2.95, 6.31, 12.25], [0.98, 0.03, 12.69], [0.98, 2.33, 12.9], [2.95, 10.79, 13.5], [2.95, 13.07, 13.62], [0.98, 6.8, 14.14], [2.95, 5.44, 14.39], [0.98, 13.76, 14.82], [0.98, 3.64, 15.23], [0.98, 11.0, 15.28], [0.98, 8.36, 15.81], [2.95, 2.14, 16.21], [2.95, 14.28, 16.74], [2.95, 6.87, 16.79], [2.95, 11.52, 17.19], [0.98, 5.07, 17.62], [2.95, 3.7, 17.88], [0.98, 12.21, 18.4], [0.98, 14.49, 18.51], [2.95, 8.16, 19.15], [2.95, 10.44, 19.27], [0.98, 4.18, 19.79], [2.95, 2.81, 20.04], [0.98, 11.13, 20.47], [0.98, 1.01, 20.87], [0.98, 8.38, 20.93], [0.98, 5.73, 21.46], [2.95, 14.29, 21.86], [2.95, 11.65, 22.39], [2.95, 4.24, 22.44], [2.95, 8.9, 22.84], [0.98, 2.44, 23.27], [2.95, 1.08, 23.52], [0.98, 9.58, 24.05], [0.98, 11.86, 24.16], [3.06, 5.42, 24.83], [3.06, 7.7, 24.84], [0.88, 1.59, 25.49], [2.88, 0.2, 25.65], [1.1, 8.37, 25.99], [0.92, 13.18, 26.6], [1.06, 5.59, 26.58], [0.84, 3.03, 27.34], [2.88, 11.75, 27.64], [3.06, 9.12, 27.77], [2.88, 1.44, 27.97], [2.99, 6.28, 28.5], [0.99, 14.69, 29.13], [5.95, 11.43, 29.85], [1.07, 7.18, 29.2], [1.13, 9.35, 29.7], [6.87, 13.54, 7.73], [6.87, 0.88, 8.37], [4.91, 9.18, 8.77], [6.88, 8.02, 8.67], [4.91, 1.75, 9.18], [4.91, 6.37, 9.78], [4.91, 13.67, 9.42], [4.91, 10.99, 10.06], [6.88, 4.8, 10.53], [6.87, 2.07, 11.12], [6.88, 9.6, 11.14], [6.87, 14.13, 11.52], [4.91, 7.76, 12.02], [6.88, 6.31, 12.25], [4.91, 0.03, 12.69], [4.91, 2.33, 12.9], [6.88, 10.79, 13.5], [6.88, 13.07, 13.62], [4.91, 6.8, 14.14], [6.88, 5.44, 14.39], [4.91, 13.76, 14.82], [4.91, 3.64, 15.23], [4.91, 11.0, 15.28], [4.91, 8.36, 15.81], [6.88, 2.14, 16.21], [6.88, 14.28, 16.74], [6.88, 6.87, 16.79], [6.88, 11.52, 17.19], [4.91, 5.07, 17.62], [6.88, 3.7, 17.88], [4.91, 12.21, 18.4], [4.91, 14.49, 18.51], [6.88, 8.16, 19.15], [6.88, 10.44, 19.27], [4.91, 4.18, 19.79], [6.88, 2.81, 20.04], [4.91, 11.13, 20.47], [4.91, 1.01, 20.87], [4.91, 8.38, 20.93], [4.91, 5.73, 21.46], [6.88, 14.29, 21.86], [6.88, 11.65, 22.39], [6.88, 4.24, 22.44], [6.88, 8.9, 22.84], [4.91, 2.44, 23.27], [6.88, 1.08, 23.52], [4.91, 9.58, 24.05], [4.91, 11.86, 24.16], [6.93, 5.43, 24.82], [6.98, 7.7, 24.83], [4.95, 1.67, 25.52], [6.82, 0.24, 25.8], [5.02, 8.43, 25.99], [4.87, 13.12, 26.5], [5.0, 5.75, 26.61], [4.86, 3.14, 27.39], [6.84, 11.74, 27.7], [7.02, 9.08, 27.78], [6.71, 1.47, 28.5], [7.01, 6.29, 28.44], [4.76, 14.48, 28.73], [5.93, 13.83, 30.79], [5.99, 7.24, 30.29], [5.08, 9.22, 29.44], [3.14, 11.29, 52.76], [1.42, 8.83, 51.93], [6.35, 8.83, 51.9], [0.59, 11.29, 50.46], [5.43, 11.29, 50.28], [3.31, 8.83, 49.49], [7.22, 8.83, 48.23], [1.54, 11.3, 47.53], [4.58, 11.29, 47.24], [2.22, 8.84, 45.88], [5.26, 8.83, 45.6], [7.48, 11.3, 44.91], [3.55, 11.3, 43.63], [1.33, 8.83, 42.94], [6.15, 8.84, 42.65], [0.65, 11.29, 41.29], [5.48, 11.3, 41.0], [3.25, 8.82, 40.31], [7.18, 8.83, 39.03], [1.54, 11.3, 38.34], [4.58, 11.29, 38.06], [2.22, 8.84, 36.69], [5.26, 8.83, 36.41], [7.48, 11.3, 35.7], [3.47, 11.39, 34.47], [1.24, 8.81, 33.86], [6.16, 8.89, 33.54], [0.39, 11.13, 31.97], [5.34, 11.57, 32.06], [3.35, 8.76, 31.56], [3.14, 1.44, 52.76], [1.42, 13.76, 51.93], [6.35, 13.75, 51.9], [0.59, 1.44, 50.46], [5.43, 1.44, 50.28], [3.31, 13.75, 49.49], [7.22, 13.76, 48.23], [1.54, 1.45, 47.53], [4.58, 1.44, 47.24], [2.22, 13.76, 45.88], [5.26, 13.75, 45.6], [7.48, 1.45, 44.91], [3.55, 1.45, 43.63], [1.33, 13.75, 42.94], [6.15, 13.76, 42.65], [0.65, 1.44, 41.29], [5.48, 1.45, 41.0], [3.25, 13.75, 40.31], [7.18, 13.75, 39.03], [1.54, 1.45, 38.34], [4.58, 1.44, 38.06], [2.22, 13.76, 36.69], [5.26, 13.75, 36.41], [7.53, 1.46, 35.75], [3.47, 1.42, 34.22], [1.35, 13.72, 33.66], [6.2, 13.9, 33.57], [0.64, 1.33, 31.87], [5.53, 1.38, 31.51], [3.07, 13.34, 30.78], [3.14, 6.37, 52.76], [1.42, 3.91, 51.93], [6.35, 3.9, 51.9], [0.59, 6.37, 50.46], [5.43, 6.37, 50.28], [3.31, 3.9, 49.49], [7.22, 3.91, 48.23], [1.54, 6.38, 47.53], [4.58, 6.36, 47.24], [2.22, 3.91, 45.88], [5.26, 3.9, 45.6], [7.48, 6.38, 44.91], [3.55, 6.37, 43.63], [1.33, 3.9, 42.94], [6.15, 3.91, 42.65], [0.65, 6.36, 41.29], [5.48, 6.37, 41.0], [3.25, 3.9, 40.31], [7.18, 3.9, 39.03], [1.54, 6.38, 38.34], [4.58, 6.36, 38.06], [2.22, 3.91, 36.69], [5.26, 3.9, 36.41], [7.41, 6.38, 35.67], [3.46, 6.27, 34.56], [1.36, 3.82, 33.66], [6.22, 3.75, 33.45], [0.49, 6.27, 32.09], [5.42, 6.35, 32.3], [4.05, 4.26, 30.53]], "largest_force_eV_per_A": 0.053}, "notes_on_the_results": {"known_limit": "The crystals have begun to react or mix, which the values include, where atoms have lost at least half of their shortest bonds to their own crystal and are bonded to the other: 2 S of YCuS₂ (from Cu to Sr) and 1 Cu of YCuS₂ (from S to Si).", "warnings": ["The interface has rearranged, moving an atom of Cu in YCuS₂ by 3.6 Å. The work includes that, and another search could end elsewhere."]}, "run_times": ["structure search with the learned potential PET-MAD and D3 (218 atoms): 379 s on 16 vCPUs (AMD EPYC).", "r²SCAN+rVV10 potentials and edges of a bulk crystal in our DFT code, 2 runs (12 to 16 atoms): 5 to 6 s each on 16 vCPUs (AMD EPYC).", "HSE06 band edges of a bulk crystal in our DFT code, 2 runs (12 to 16 atoms): 9 to 10 s each on 16 vCPUs (AMD EPYC).", "r²SCAN+rVV10 relaxation of a slab in our DFT code, 3 runs (90 to 218 atoms): 48 to 1,708 s each on 16 vCPUs (AMD EPYC).", "r²SCAN+rVV10 single point of a slab in our DFT code (218 atoms): 361 s on 60 vCPUs (Intel Xeon).", "r²SCAN+rVV10 single point of a slab in our DFT code, 2 runs (90 to 128 atoms): 65 to 108 s each on 16 vCPUs (AMD EPYC)."]}